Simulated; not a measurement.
{"material": "Cmcm Nb₂B₃(010) on R-3 CrGeTe₃(0001)", "family": "metals on semiconductors and insulators", "design": {"substrate": "CrGeTe3", "film": "Nb2B3", "fit": 1}, "method": "One abrupt interface between two stoichiometric slabs in vacuum, at 0 K, with the film strained to the substrate. Indices are on the axes of each space group's standard setting. Each crystal was relaxed beforehand in r²SCAN+rVV10 in VASP. The learned potential PET-MAD ranked its faces and endings, and with D3 chose the arrangement, and but for magnetic metals and some other magnets set the film's thinning and inner displacements and each slab's far face, which DFT holds as they are. r²SCAN+rVV10 in our DFT code (PAW, 480 eV, dipole correction) relaxed up to 6 Å on each side of the interface, and the same atoms of each slab alone, for up to three pairs of endings. The values are those of the pair with the highest work of separation less the cost of its two cuts, which is the potential's less what the bare slabs gain in DFT. Band edges are those of the unstrained bulk crystals in HSE06, plus any spin–orbit shift, lined up by the atoms' potentials in each slab's middle, and followed to the interface along any field there. The spin–orbit shifts of CrGeTe₃ are HSE06's own, on that build. They're how far the whole zone's edges move, against the mean potential, when the coupling is turned on.", "check_against_measurements": {"summary": "The barriers were compared with published measurements on 249 pairs, whatever face was measured and with a pair's two barriers related by its measured gap, and were 0.45 eV off for electrons and 0.53 for holes (root mean square), with the largest misses on wide gaps. Their differences between two substrates under one metal beat predicting none, though for electrons only narrowly without the gaps of over 5 eV, but those between two metals on one substrate didn't: they were 0.44 eV off against 0.38, though 70% of those measured at 0.2 eV or more had the right sign. The works were compared with those of 62 pairs, mostly from liquid drops on ceramics or glass and then raised by 28% (the median by which the solid metals' calculated surface energies exceed their liquids' measured surface tensions), and were 0.76 J/m² too high on average, most of all on nitrides, SiC and diamond, and their differences were worse than predicting none (1.04 against 0.54 J/m²). The dipole is unchecked. Where two metals' barriers were calculated to differ by 0.65 eV or more, the measured difference was typically a third of that, so a ranking of metals is the calculation's, and may not hold in real contacts. The 25 electron barriers that were calculated at 0.6 eV or less, with 1.5 eV or more for holes, were 0.5 eV too low on average. About a fifth of the library was added after this comparison: most of its magnets, ordered alloys and semimetals, every crystal of over 24 atoms, and those with Pr, Nd or a noble gas. Eleven electron barriers with those metals, seven of them Cr's, were then 0.77 eV off, or 0.43 without Cr on BN, which was 2.2 eV too low. Three more were stopped unfinished.", "properties": {"electron barrier": {"bar": "missed, with an error in a change of substrate of 0.63 eV, against a bar of 0.40 and 1.31 for predicting no change", "least_change_taken_as_resolved": "0.65 eV"}, "hole barrier": {"bar": "missed, with an error in a change of substrate of 0.80 eV, against a bar of 0.40 and 1.71 for predicting no change", "least_change_taken_as_resolved": "0.8 eV"}}, "failed": {"a barrier's change between two metals on one substrate": "an error of 0.44 eV, against a bar of 0.40 and 0.38 for predicting no change", "work of separation": "an error in a change of 1.04 J/m², against a bar of 0.45 and 0.54 for predicting no change"}}, "known_limit": "Against measurements of liquid metals on crystals with a gap, this method's works of separation did worse than predicting no change. They are those of ideal, clean faces, and can be many times the measured ones, above all on diamond, SiC and nitrides. Our DFT code often warns that a k-mesh, which is shifted off Γ, lacks the crystal's symmetry. For 107 bulk crystals with that warning, the HSE06 gaps were within 0.1 eV of VASP's. Its effect on the slabs is untested.", "warnings": ["HSE06 can miss a magnet's gap by over 1 eV. It makes those of iron(III)'s and chromium(III)'s oxides too wide, and those of manganese(II)'s compounds too narrow.", "Nothing tests how far the two crystals would react in time, or whether this interface could be grown. Other faces, endings or oxygen contents can give very different values."], "caution": "Some of these results are doubtful; see the notes after them.", "substrate": {"formula": "CrGeTe3", "space_group": "R-3", "lattice_lengths_A": [6.875, 6.875, 20.793], "face": "(0001)", "cells_in_the_ending": 1, "outer_planes_before_relaxing": "Te₃, Ge at 0.5 Å, Cr₂ at 1.7 Å, Ge at 2.9 Å", "on_the_relaxed_bare_face": "each element's outermost atom lies at a depth of 0.0 Å for Te, 0.5 Å for Ge and 1.7 Å for Cr", "hse06_gap_eV": 0.55, "r2scan_rvv10_gap_without_spin_orbit_coupling_eV": 0.65, "spin_orbit_coupling_included": true, "bare_ionisation_energy_eV": 5.11, "bare_electron_affinity_eV": 4.56}, "film": {"formula": "Nb2B3", "space_group": "Cmcm", "lattice_lengths_A": [3.302, 19.476, 3.123], "face": "(010)", "cells_in_the_ending": 1, "outer_planes_before_relaxing": "Nb, B at 0.7 Å, B at 1.7 Å, Nb at 2.6 Å", "on_the_relaxed_bare_face": "each element's outermost atom lies at a depth of 0.0 Å for Nb and 0.7 Å for B", "note": "The lattice lengths are the unstrained crystal's, and the bare levels the strained film's.", "bare_work_function_eV": 4.24}, "fit": "4 cells of Nb₂B₃(010) on 1 of CrGeTe₃(0001), with [102] along [2-1-10], in 40.9 Å² and 120 atoms; the film is strained by +4.1% and −4.7% in the plane and +0.0% along its normal", "values": {"electron_barrier_eV": 0.18, "hole_barrier_eV": 0.37, "work_of_separation_J_per_m2": 1.99, "shortest_distance_across_A": 2.78, "interface_dipole_eV": -0.51}, "standard_errors": {}, "definitions": {"electron_barrier_eV": "The substrate's conduction edge less the Fermi level.", "hole_barrier_eV": "The Fermi level less the substrate's valence edge.", "work_of_separation_J_per_m2": "The energy to part the interface into two relaxed slabs, with the film still strained.", "shortest_distance_across_A": "The shortest distance between an atom of the substrate and one of the film.", "interface_dipole_eV": "How far joining raises the film's levels against the substrate's, from where a common vacuum level puts them."}, "search": ["the learned potential PET-MAD, with D3's dispersion, relaxed 32 placings, and has a work of separation of 1.74 J/m² for this one", "CrGeTe₃ ends, before relaxing and in one cell of its face, in Te₃, Ge at 0.5 Å, Cr₂ at 1.7 Å, Ge at 2.9 Å", "Nb₂B₃ ends, before relaxing and in one cell of its face, in Nb, B at 0.7 Å, B at 1.7 Å, Nb at 2.6 Å", "the potential has no spin, and was given Al in place of Cr", "in the search, magnetic CrGeTe₃ kept its bulk's structure throughout"], "other_endings": [], "bonding": "shortest distance across 2.78 Å (Nb–Te, the film's atom first); contacts within 1.17 times their covalent radii and 0.7 Å of both atoms' shortest: Nb–Te 9.8 per nm² at 2.78–3.26 Å, Nb–Ge 4.9 per nm² at 2.78–3.24 Å", "magnetism": ["bulk CrGeTe₃ is ferromagnetic, with 3.3 µB on Cr and 3.0 µB for each formula unit, which came lowest from 8 collinear starts in VASP's r²SCAN before it was relaxed, though another nearly ties with it; longer and non-collinear orders weren't tried, and the real crystal's may differ", "in our DFT code's spheres, which differ from VASP's, its magnetic atoms nearest the interface have 3.2 µB on Cr, against 3.2 µB on Cr at the bare face; inside the slab they have 3.2 µB on Cr", "CrGeTe₃'s spin–orbit shifts are for one arbitrary direction of its spins", "with spins started as in the bulk, the joined cell has 24.8 µB, and its parts 24.0"], "moments_of_the_structures_atoms_bohr_magnetons": [-0.09, -0.09, -0.09, 0.03, 3.2, 3.19, 0.03, -0.09, -0.09, -0.09, -0.09, -0.09, -0.09, 0.03, 3.2, 3.2, 0.03, -0.09, -0.09, -0.09, -0.09, -0.09, -0.09, 0.03, 3.2, 3.2, 0.03, -0.09, -0.09, -0.09, -0.09, -0.09, -0.08, 0.04, 3.25, 3.18, 0.02, -0.08, -0.08, -0.08, 0.08, 0.0, -0.0, 0.0, -0.0, 0.0, -0.0, 0.0, -0.0, 0.0, -0.0, -0.0, -0.0, -0.0, -0.0, 0.0, -0.01, -0.0, -0.0, 0.08, -0.08, 0.0, -0.0, -0.0, -0.0, -0.0, 0.0, 0.0, -0.0, -0.0, -0.0, -0.0, -0.0, -0.0, -0.0, 0.0, -0.01, -0.0, -0.0, 0.09, -0.0, -0.0, -0.0, 0.0, -0.0, 0.0, 0.0, -0.0, 0.0, 0.0, -0.0, -0.0, -0.0, -0.0, -0.0, -0.0, -0.01, -0.0, -0.0, 0.04, -0.0, -0.0, -0.0, -0.0, -0.0, -0.0, 0.0, 0.0, -0.0, -0.0, -0.0, -0.0, -0.0, 0.0, -0.0, -0.0, -0.0, -0.0, -0.0, 0.07], "structure": {"cell_A": [[6.875, 0.0, 0.0], [3.438, 5.954, 0.0], [0.0, 0.0, 57.6]], "symbols": "Te Te Te Ge Cr Cr Ge Te Te Te Te Te Te Ge Cr Cr Ge Te Te Te Te Te Te Ge Cr Cr Ge Te Te Te Te Te Te Ge Cr Cr Ge Te Te Te Nb B B Nb B B Nb B B Nb Nb B B Nb B B Nb B B Nb Nb B B Nb B B Nb B B Nb Nb B B Nb B B Nb B B Nb Nb B B Nb B B Nb B B Nb Nb B B Nb B B Nb B B Nb Nb B B Nb B B Nb B B Nb Nb B B Nb B B Nb B B Nb", "substrate_atoms": 40, "positions_from_the_learned_potential_A": [[2.15, 0.2, 6.63], [5.62, 1.76, 6.63], [2.54, 3.99, 6.63], [6.88, 3.97, 7.16], [3.44, 1.98, 8.33], [6.88, 0.0, 8.38], [6.88, 3.97, 9.55], [1.29, 1.78, 10.08], [4.69, 0.22, 10.08], [4.34, 3.95, 10.08], [9.03, 4.17, 13.56], [5.62, 5.73, 13.56], [5.97, 2.0, 13.56], [3.44, 1.98, 14.1], [3.44, 5.95, 15.27], [6.88, 3.97, 15.31], [3.44, 1.98, 16.48], [8.16, 5.75, 17.01], [4.69, 4.19, 17.01], [7.78, 1.96, 17.01], [5.59, 2.19, 20.49], [2.19, 3.75, 20.49], [2.54, 0.02, 20.49], [3.44, 5.95, 21.03], [6.88, 3.97, 22.2], [3.44, 1.98, 22.24], [3.44, 5.95, 23.41], [4.72, 3.77, 23.94], [8.13, 2.21, 23.94], [7.78, 5.93, 23.94], [2.15, 0.2, 27.42], [5.62, 1.76, 27.42], [2.54, 3.99, 27.42], [6.88, 3.97, 27.96], [3.44, 1.98, 29.13], [6.88, 0.0, 29.17], [6.88, 3.97, 30.34], [1.29, 1.78, 30.87], [4.69, 0.22, 30.87], [4.34, 3.95, 30.87], [5.56, 5.26, 50.97], [3.41, 4.52, 50.28], [4.7, 3.77, 49.35], [0.83, 0.05, 48.42], [4.7, 3.77, 47.55], [3.41, 4.52, 46.65], [5.56, 5.26, 45.79], [3.41, 4.52, 44.87], [4.7, 3.77, 43.91], [0.83, 0.05, 43.2], [4.7, 3.77, 41.31], [0.83, 0.05, 40.59], [5.56, 5.26, 39.64], [3.41, 4.52, 38.71], [5.55, 5.26, 37.85], [0.83, 0.05, 36.96], [2.98, 0.79, 36.09], [0.83, 0.05, 35.16], [5.56, 5.26, 34.23], [1.69, 1.54, 33.56], [3.84, 2.28, 50.97], [1.69, 1.54, 50.28], [2.98, 0.79, 49.35], [2.55, 3.03, 48.42], [2.98, 0.8, 47.55], [1.69, 1.54, 46.65], [3.84, 2.29, 45.79], [1.69, 1.54, 44.87], [2.98, 0.8, 43.91], [2.55, 3.03, 43.2], [2.98, 0.8, 41.31], [2.55, 3.03, 40.59], [3.84, 2.29, 39.64], [1.69, 1.54, 38.71], [3.84, 2.29, 37.85], [2.55, 3.03, 36.96], [4.7, 3.78, 36.06], [2.55, 3.03, 35.16], [3.84, 2.29, 34.24], [3.42, 4.51, 33.51], [8.14, 3.77, 50.97], [5.99, 3.03, 50.28], [7.28, 2.28, 49.35], [6.85, 4.52, 48.42], [7.27, 2.29, 47.55], [5.99, 3.03, 46.65], [8.14, 3.78, 45.79], [5.99, 3.03, 44.87], [7.28, 2.29, 43.91], [6.85, 4.52, 43.2], [7.28, 2.29, 41.31], [6.85, 4.52, 40.59], [8.14, 3.77, 39.64], [5.99, 3.03, 38.71], [8.13, 3.77, 37.85], [6.84, 4.51, 36.95], [8.99, 5.26, 36.08], [6.84, 4.5, 35.14], [8.13, 3.77, 34.22], [4.28, 0.06, 33.56], [6.42, 0.8, 50.97], [4.27, 0.05, 50.28], [8.99, 5.26, 49.35], [5.13, 1.54, 48.42], [8.99, 5.26, 47.55], [4.27, 0.05, 46.65], [6.42, 0.8, 45.79], [4.27, 0.05, 44.87], [8.99, 5.26, 43.91], [5.13, 1.54, 43.2], [8.99, 5.26, 41.31], [5.13, 1.54, 40.59], [6.42, 0.8, 39.64], [4.27, 0.05, 38.71], [6.42, 0.8, 37.85], [5.13, 1.55, 36.95], [7.28, 2.29, 36.07], [5.14, 1.56, 35.15], [6.42, 0.8, 34.24], [5.97, 3.03, 33.42]], "relaxed_positions_A": [[2.15, 0.2, 6.63], [5.62, 1.76, 6.63], [2.54, 3.99, 6.63], [6.88, 3.97, 7.16], [3.44, 1.98, 8.33], [6.88, 0.0, 8.38], [6.88, 3.97, 9.55], [1.29, 1.78, 10.08], [4.69, 0.22, 10.08], [4.34, 3.95, 10.08], [9.03, 4.17, 13.56], [5.62, 5.73, 13.56], [5.97, 2.0, 13.56], [3.44, 1.98, 14.1], [3.44, 5.95, 15.27], [6.88, 3.97, 15.31], [3.44, 1.98, 16.48], [8.16, 5.75, 17.01], [4.69, 4.19, 17.01], [7.78, 1.96, 17.01], [5.59, 2.19, 20.49], [2.19, 3.75, 20.49], [2.54, 0.02, 20.49], [3.44, 5.95, 21.03], [6.88, 3.97, 22.2], [3.44, 1.98, 22.24], [3.44, 5.95, 23.41], [4.72, 3.77, 23.94], [8.13, 2.21, 23.94], [7.78, 5.93, 23.94], [2.2, 0.13, 27.43], [5.69, 1.9, 27.44], [2.39, 4.03, 27.47], [6.84, 4.01, 28.42], [3.42, 2.02, 29.02], [6.9, 0.03, 29.06], [6.91, 4.07, 30.96], [1.34, 1.7, 30.76], [4.82, 0.45, 30.74], [4.14, 3.97, 30.84], [5.56, 5.24, 50.97], [3.41, 4.5, 50.28], [4.7, 3.75, 49.35], [0.83, 0.03, 48.42], [4.7, 3.75, 47.55], [3.41, 4.5, 46.65], [5.56, 5.24, 45.79], [3.41, 4.5, 44.87], [4.7, 3.75, 43.91], [0.83, 0.03, 43.2], [4.7, 3.76, 41.31], [0.83, 0.03, 40.59], [5.56, 5.24, 39.64], [3.41, 4.5, 38.71], [5.56, 5.24, 37.83], [0.83, 0.03, 36.94], [2.98, 0.77, 36.05], [0.83, 0.03, 35.12], [5.57, 5.25, 34.22], [1.7, 1.51, 33.51], [3.84, 2.26, 50.97], [1.69, 1.52, 50.28], [2.98, 0.78, 49.35], [2.55, 3.01, 48.42], [2.98, 0.78, 47.55], [1.69, 1.52, 46.65], [3.84, 2.27, 45.79], [1.69, 1.52, 44.87], [2.98, 0.78, 43.91], [2.55, 3.01, 43.2], [2.98, 0.78, 41.31], [2.55, 3.01, 40.59], [3.84, 2.27, 39.64], [1.69, 1.52, 38.71], [3.84, 2.27, 37.83], [2.55, 3.01, 36.94], [4.7, 3.75, 36.02], [2.56, 3.01, 35.12], [3.85, 2.25, 34.21], [3.41, 4.49, 33.5], [8.14, 3.75, 50.97], [5.99, 3.01, 50.28], [7.28, 2.26, 49.35], [6.85, 4.5, 48.42], [7.28, 2.27, 47.55], [5.99, 3.01, 46.65], [8.14, 3.76, 45.79], [5.99, 3.01, 44.87], [7.28, 2.27, 43.91], [6.85, 4.5, 43.2], [7.28, 2.27, 41.31], [6.85, 4.5, 40.59], [8.14, 3.75, 39.64], [5.99, 3.01, 38.71], [8.14, 3.76, 37.83], [6.84, 4.49, 36.94], [8.99, 5.25, 36.05], [6.84, 4.48, 35.1], [8.14, 3.75, 34.21], [4.28, 0.02, 33.45], [6.42, 0.78, 50.97], [4.27, 0.03, 50.28], [9.0, 5.24, 49.35], [5.13, 1.52, 48.42], [8.99, 5.24, 47.55], [4.27, 0.03, 46.65], [6.42, 0.78, 45.79], [4.27, 0.03, 44.87], [9.0, 5.24, 43.91], [5.13, 1.52, 43.2], [9.0, 5.24, 41.31], [5.13, 1.52, 40.59], [6.42, 0.78, 39.64], [4.27, 0.03, 38.71], [6.42, 0.78, 37.83], [5.13, 1.52, 36.94], [7.27, 2.26, 36.04], [5.13, 1.52, 35.11], [6.42, 0.79, 34.21], [5.99, 3.04, 33.37]], "largest_force_eV_per_A": 0.054}, "notes_on_the_results": {"warnings": ["The comparison with measurements had no search of the whole zone, and took every spin–orbit shift from r²SCAN, so it doesn't test how the edges of CrGeTe₃ are found here."]}, "run_times": ["structure search with the learned potential PET-MAD and D3 (120 atoms): 102 s on 16 vCPUs (AMD EPYC).", "r²SCAN+rVV10 potentials and edges of a bulk crystal in our DFT code (10 atoms): 16 s on 16 vCPUs (AMD EPYC).", "HSE06 band edges of a bulk crystal in our DFT code (10 atoms): 57 s on 16 vCPUs (Intel Xeon).", "r²SCAN+rVV10 relaxation of a slab in our DFT code, 4 runs (40 to 120 atoms): 64 to 8,894 s each on 16 vCPUs (AMD EPYC, Intel Xeon).", "r²SCAN+rVV10 single point of a slab in our DFT code (120 atoms): 1,742 s on 60 vCPUs (Intel Xeon).", "r²SCAN+rVV10 single point of a slab in our DFT code, 2 runs (40 to 80 atoms): 69 to 90 s each on 16 vCPUs (AMD EPYC).", "HSE06 band edges of CrGeTe₃, at listed points and over the zone, in our DFT code (10 atoms): 70 s on 16 vCPUs (AMD EPYC).", "HSE06 band edges of CrGeTe₃ over the zone, without and with spin–orbit coupling, each started from r²SCAN, in our DFT code (10 atoms): 4,321 s on 16 vCPUs (Intel Xeon)."]}